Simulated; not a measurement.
{"series": "Solutes and the host's own atoms diffusing along the Σ5 (210)[001] symmetric tilt boundary of Pt (fcc)", "what_changes": "the moving element", "about": "These values are gathered from the members' own records, and the series may have further members that aren't given here. A pair of members is compared in the methods that have both. The methods disagree on it if two put it in opposite orders, each by more than any stated margin, and it's otherwise too close to tell if one is within that margin. Signs are counted likewise. A percentage is null where the mean size is within the margin. Agreement between methods doesn't show that they're right.", "quantities": [{"quantity": "activation energy in the easiest direction, in eV", "methods_and_checks": ["Each activation energy counts from the lowest state in its own cell, so a boundary that binds the mover can have a higher one than the crystal and still carry more. H, B, C, N and O were made to travel only as interstitials. This sort missed its lab check, of activation energies in metals. Differences between guests in one metal were off by 0.41 eV, or 148% of their measured size. Differences between metals' self-diffusion were off by 0.50 eV, or 54% of their measured size. Most guests' measurements are of the triple product, which includes segregation, and were compared with the route's top over the guest in the perfect crystal. The median of three of our higher-energy boundaries stood for a polycrystal. Each was taken in its easiest direction, though a real polycrystal needs the harder ones too."], "members": [{"member": "Ti"}, {"member": "Pt's own atoms"}]}, {"quantity": "activation energy in the easiest direction less the perfect crystal's, in eV", "methods_and_checks": ["Each activation energy counts from the lowest state in its own cell, so a boundary that binds the mover can have a higher one than the crystal and still carry more. H, B, C, N and O were made to travel only as interstitials. This sort missed its lab check, of activation energies in metals. Differences between guests in one metal were off by 0.41 eV, or 148% of their measured size. Differences between metals' self-diffusion were off by 0.50 eV, or 54% of their measured size. Most guests' measurements are of the triple product, which includes segregation, and were compared with the route's top over the guest in the perfect crystal. The median of three of our higher-energy boundaries stood for a polycrystal. Each was taken in its easiest direction, though a real polycrystal needs the harder ones too."], "members": [{"member": "Ti"}, {"member": "Pt's own atoms"}]}]}